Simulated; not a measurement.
{"property": "local vibrational modes of a defect", "host": "zinc-blende GaAs", "formula": "GaAs", "defect": "C on a site of As", "symbol": "C_As", "charge": "-1", "space_group_of_the_host": "F-43m", "series": ["Local modes of an atom on a site of As in zinc-blende GaAs", "Local modes of C_As in zinc-blende GaAs, by charge", "Local modes of C_As(-1) across hosts"], "method": "Every value is calculated by DFT, and not measured, in the plane-wave PAW program VASP 6.6.1, and is in the meta-GGA r²SCAN unless it's under another method's name. The cell has 64 sites, on the lattice of r²SCAN in our DFT code, with a shifted 2×2×2 k-mesh, a cutoff of 500 eV and the PAW files As_GW, C_GW_new and Ga_d_GW. Its charge has a uniform background, and its forces no correction for that. Each run began with a rough one in PBEsol, from neutral atoms, whose mismatch in charge can set off a BRMIX warning there. The form and spin that it starts from were the lowest at this charge in HSE06, in a search of many sites, shapes and spins in our DFT code, on an earlier build, in which this charge is stable for some Fermi levels. That leaves out states whose carrier spreads into the host's bands. Such a search misses a lower form in about 4% of cases. r²SCAN relaxed that start, and moved the light atom (C#1) by ±0.02 Å along three axes. The other force constants began as the perfect supercell's in r²SCAN, with guessed springs for new bonds. Those that a local mode needs were then calculated, by further moves along it, until at least 95% of it lay along calculated moves. That analysis is by our own code. To compare methods, r²SCAN, the screened hybrid HSE06 and the GGAs PBEsol and RPBE were each set to relax the defect in a cell of 64 sites with one k-point, and to move it there along the highest of those modes, up to three (only the highest of a degenerate set), allowing for a small change in their shape. All keep that one lattice. Each method's own would change its values. There is no dispersion term, spin–orbit coupling, temperature or zero-point expansion of the lattice.", "lab_check": "For modes of heavier atoms, r²SCAN passed a check against 45 measured lines in semiconductors, with none in an oxide. It found no mode for one. Its harmonic values of the rest were 2.0% off on average and 9% at worst, and its changes between defects in one host were 8% off, with the right sign in 269 of the 270 that were over 3%. HSE06 was about 2% off, and PBEsol and RPBE 3 to 4% too low. Over both H and heavier atoms, 45 isotope shifts were 4.6% off. Most of the measured lines were read in abstracts, reviews and tables, and no mode in a gap of the host's bands was among them.", "known_error": "No larger cell was tried in this host. In silicon, a cell of this size with this k-mesh mostly gave wavenumbers up to 3% lower than one of 216 sites, and another structure for H beside Pt or Ag. Harder PAW files at 950 eV changed 115 defects' modes by 0.5% on average and 7% at most. Moving every atom changed three defects' by at most 0.2%. A mode near a band's edge can count as local in one cell and not in another, and one can be missed if it's weakly localised, above all in a gap, or if it lies mostly on a displaced neighbour. Under 1,000 cm⁻¹ HSE06's values, which come from its forces, are now and then rough. ", "definitions": "A local mode here lies outside the perfect crystal's phonon bands (over 1% above their top, or in a gap and 2.5% clear of them), and has at least 30% of its kinetic energy on the light atoms and their neighbours. The defect's other atoms may have modes of their own, which are given apart, and only where they were calculated and lie over 2% above the bands. The point group is that of the atoms within about 3 Å of the defect, to 0.05 Å. Modes that it makes degenerate are given as one, at their mean, since the cell's shape and its k-points can split them, and can lower the point group too. Wavenumbers are harmonic unless they're called anharmonic, and are for each element's commonest isotope. Whether a mode shows in infrared absorption or Raman scattering isn't calculated. A light atom's force constants and own wavenumbers are with every other atom held, along its three principal axes, and aren't lines of a spectrum. Its quartiles are those of the wavenumbers among which its kinetic energy along that axis is shared once all atoms move. Inside the host's bands these are rough, since they rest mostly on the perfect crystal's force constants, and are no sharp lines. A small v is a vacancy.", "structure_in_r²SCAN": {"shape": "One C lies on a 4-fold site of As, with 4 Ga at 2.06 Å.", "point_group": "Td", "atoms_Å": {"C#1": "0.000 0.000 0.000", "Ga#2": "-1.188 -1.188 -1.187", "Ga#3": "1.187 1.188 -1.187", "Ga#4": "1.187 -1.187 1.188", "Ga#5": "-1.188 1.187 1.187"}, "largest_force_left_eV/Å": 0.007}, "electrons_in_r²SCAN": {"net_spin_μB": 0, "least_gap_within_one_spin_at_the_k_point_eV": 1.63, "energies_of_other_net_spins_above_it_unrelaxed_with_64_sites_and_one_k_point_eV": {"2 μB": 1.56}}, "top_of_the_host's_phonon_bands_in_r²SCAN": "285 cm⁻¹, from the force constants of a perfect cell of 216 sites. Those lack the long-range field of the longest longitudinal optical waves, which may lie higher, or in a gap. Without that field a gap among the optical bands can also close, and a mode in it then isn't listed.", "local_modes": [{"r²SCAN_wavenumber_cm⁻¹": 561, "degeneracy": 3, "split_in_this_cell_into_cm⁻¹": [561, 561, 561], "lies": "97% above the host's phonon bands", "shares_of_its_kinetic_energy": {"C#1": 0.94}, "isotopes_in_r²SCAN": [{"change": "¹³C in place of ¹²C at C#1", "wavenumber_cm⁻¹": 540, "shift_cm⁻¹": -20.7}], "by_method_with_64_sites_and_one_k_point_cm⁻¹": {"r²SCAN": 564, "HSE06": 574, "PBEsol": 557, "RPBE": 563}, "methods'_range_as_%_of_their_mean": 3.0}], "light_atoms_in_r²SCAN": [{"atom": "C#1", "neighbours_Å": {"Ga#3": 2.057, "Ga#2": 2.057, "Ga#5": 2.057, "Ga#4": 2.057}, "principal_axes": [{"axis": "-0.33 -0.82 0.47", "force_constant_eV/Å²": 13.1, "own_wavenumber_cm⁻¹": 545, "quartiles_cm⁻¹": [560, 560, 560]}, {"axis": "0.58 0.21 0.78", "force_constant_eV/Å²": 13.1, "own_wavenumber_cm⁻¹": 544, "quartiles_cm⁻¹": [560, 560, 560]}, {"axis": "0.74 -0.53 -0.41", "force_constant_eV/Å²": 13.1, "own_wavenumber_cm⁻¹": 544, "quartiles_cm⁻¹": [560, 560, 560]}]}], "bonds_by_method_with_64_sites_and_one_k_point_Å": {"mean from C#1 to Ga#3, Ga#2, Ga#5 and Ga#4": {"r²SCAN": 2.056, "HSE06": 2.052, "PBEsol": 2.046, "RPBE": 2.05}}, "host_crystal": {"primitive_cell_Å": ["2.8340 -2.8341 0.0000", "-2.8340 0.0000 -2.8340", "2.8340 2.8341 0.0000"], "supercell_matrices": {"64 sites": [[2, 4, 2], [2, 0, 2], [2, 0, -2]]}}, "run_times": ["r²SCAN relaxation, force constants and local modes, in VASP, in the small cell, on a 2×2×2 k-mesh (64 atoms): 2,292 s on 32 vCPUs (AMD EPYC).", "r²SCAN relaxation and displacements, in VASP, in the small cell (64 atoms): 594 s on 16 vCPUs (AMD EPYC).", "HSE06 relaxation and displacements, in VASP, in the small cell (64 atoms): 630 s on 32 vCPUs (AMD EPYC).", "PBEsol relaxation and displacements, in VASP, in the small cell (64 atoms): 373 s on 16 vCPUs (AMD EPYC).", "RPBE relaxation and displacements, in VASP, in the small cell (64 atoms): 384 s on 16 vCPUs (AMD EPYC).", "r²SCAN single point at another spin, in VASP, in the small cell (64 atoms): 119 s on 32 vCPUs (Intel Xeon)."]}